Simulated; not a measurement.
{"material": "Fm-3m MgSe(100) on I-42d CaGeN₂(001)", "family": "junctions of semiconductors and insulators", "design": {"substrate": "CaGeN2", "film": "MgSe", "fit": 1}, "method": "One abrupt interface between two stoichiometric slabs in vacuum, at 0 K, with the film strained to the substrate. Indices are on the axes of each space group's standard setting. Each crystal was relaxed beforehand in r²SCAN+rVV10 in VASP. The learned potential PET-MAD ranked its faces and endings, and with D3 chose the arrangement, and but for magnetic metals and some other magnets set the film's thinning and inner displacements and each slab's far face, which DFT holds as they are. r²SCAN+rVV10 in our DFT code (PAW, 480 eV, dipole correction) relaxed up to 6 Å on each side of the interface, and the same atoms of each slab alone, for up to three pairs of endings. The values are those of the pair with the highest work of separation less the cost of its two cuts, which is the potential's less what the bare slabs gain in DFT. Band edges are those of the unstrained bulk crystals in HSE06, plus any spin–orbit shift from r²SCAN in VASP, lined up by the atoms' potentials in each slab's middle, and followed to the interface along any field there.", "check_against_measurements": {"summary": "The valence offsets were compared with published measurements on 103 pairs, whatever face was measured, and the conduction offsets on 40, many of them derived from measured gaps. They were 0.91 and 0.93 eV off (root mean square). Half of the valence offsets were within 0.38 eV, but 19 missed by over 1 eV, and the worst by 3.9 eV. Sorted afterwards, those with a face that is said to be made neutral by a partly filled plane, or with a warning of a field, did no better than predicting no change, and those with a gap of over 6 eV were about 1.2 eV off. The work and the dipole are unchecked. About a fifth of the library was added after this comparison: most of its magnets, ordered alloys and semimetals, every crystal of over 24 atoms, and those with Pr, Nd or a noble gas.", "properties": {"valence offset": {"bar": "missed, with a mean error in a change of 0.92 eV, against a bar of 0.35 and 1.76 for predicting no change", "least_change_taken_as_resolved": "0.95 eV"}, "conduction offset": {"bar": "missed, with a mean error in a change of 0.70 eV, against a bar of 0.35 and 1.42 for predicting no change", "least_change_taken_as_resolved": "0.95 eV"}}}, "known_limit": "Our DFT code often warns that a k-mesh, which is shifted off Γ, lacks the crystal's symmetry. For 107 bulk crystals with that warning, the HSE06 gaps were within 0.1 eV of VASP's. Its effect on the slabs is untested.", "warnings": ["Nothing tests how far the two crystals would react in time, or whether this interface could be grown. Other faces, endings or oxygen contents can give very different values."], "caution": "Some of these results are doubtful; see the notes after them.", "substrate": {"formula": "CaGeN2", "space_group": "I-42d", "lattice_lengths_A": [5.435, 5.435, 7.067], "face": "(001)", "cells_in_the_ending": 1, "outer_planes_before_relaxing": "N, CaGe at 0.9 Å, N₂ at 1.8 Å, CaGe at 2.7 Å (the cut goes through a plane of N₂, and leaves it partly filled, with N)", "on_the_relaxed_bare_face": "each element's outermost atom lies at a depth of 0.0 Å for N, 0.4 Å for Ca and 0.7 Å for Ge", "hse06_gap_eV": 4.01, "r2scan_rvv10_gap_without_spin_orbit_coupling_eV": 3.28, "spin_orbit_coupling_included": true, "bare_ionisation_energy_eV": 5.29, "bare_electron_affinity_eV": 1.28}, "film": {"formula": "MgSe", "space_group": "Fm-3m", "lattice_lengths_A": [5.451, 5.451, 5.451], "face": "(100)", "cells_in_the_ending": 1, "outer_planes_before_relaxing": "MgSe, MgSe at 2.7 Å", "on_the_relaxed_bare_face": "each element's outermost atom lies at a depth of 0.0 Å for Se and 0.2 Å for Mg", "note": "The lattice lengths are the unstrained crystal's, and the bare levels the strained film's.", "hse06_gap_eV": 2.54, "r2scan_rvv10_gap_without_spin_orbit_coupling_eV": 2.47, "spin_orbit_coupling_included": true, "bare_ionisation_energy_eV": 5.5, "bare_electron_affinity_eV": 2.97}, "fit": "2 cells of MgSe(100) on 1 of CaGeN₂(001), with [010] along [010], in 29.5 Å² and 72 atoms; the film is strained by −0.3% and −0.3% in the plane and +0.4% along its normal", "values": {"valence_offset_eV": 0.11, "conduction_offset_eV": -1.36, "work_of_separation_J_per_m2": 1.23, "shortest_distance_across_A": 2.02, "interface_dipole_eV": 0.33, "alignment": "between types I and II, as the two valence edges are nearly level"}, "standard_errors": {}, "definitions": {"valence_offset_eV": "The film's valence edge less the substrate's.", "conduction_offset_eV": "The film's conduction edge less the substrate's.", "work_of_separation_J_per_m2": "The energy to part the interface into two relaxed slabs, with the film still strained.", "shortest_distance_across_A": "The shortest distance between an atom of the substrate and one of the film.", "interface_dipole_eV": "How far joining raises the film's levels against the substrate's, from where a common vacuum level puts them."}, "search": ["the learned potential PET-MAD, with D3's dispersion, relaxed 32 placings, and has a work of separation of 1.32 J/m² for this one", "CaGeN₂ ends, before relaxing and in one cell of its face, in N, CaGe at 0.9 Å, N₂ at 1.8 Å, CaGe at 2.7 Å (the cut goes through a plane of N₂, and leaves it partly filled, with N)", "MgSe ends, before relaxing and in one cell of its face, in MgSe, MgSe at 2.7 Å"], "other_endings": [], "bonding": "shortest distance across 2.02 Å (Mg–N, the film's atom first); contacts within 1.17 times their covalent radii and 0.7 Å of both atoms' shortest: Mg–N 3.4 per nm² at 2.02 Å, Se–Ca 3.4 per nm² at 2.91 Å", "structure": {"cell_A": [[5.435, 0.0, 0.0], [0.0, 5.435, 0.0], [0.0, 0.0, 51.2]], "symbols": "N Ca Ge N N Ca Ge N N Ca Ge N N Ca Ge N N Ca Ge N N Ca Ge N N Ca Ge N N Ca Ge N N Ca Ge N N Ca Ge N N Ca Ge N Mg Se Mg Se Mg Se Mg Se Mg Se Mg Se Mg Se Mg Se Mg Se Mg Se Mg Se Mg Se Mg Se Mg Se", "substrate_atoms": 44, "positions_from_the_learned_potential_A": [[0.78, 1.96, 6.83], [2.79, 2.73, 7.21], [0.26, 0.45, 7.5], [4.09, 0.88, 8.31], [1.36, 4.58, 8.21], [0.1, 2.78, 9.15], [2.73, 5.41, 9.17], [3.63, 4.01, 9.99], [1.81, 1.28, 10.13], [5.41, 0.0, 10.95], [2.73, 2.69, 10.95], [1.35, 3.63, 11.8], [4.07, 1.78, 11.87], [2.72, 5.44, 12.71], [0.0, 2.72, 12.71], [0.93, 1.36, 13.6], [4.51, 4.08, 13.6], [2.72, 2.72, 14.48], [0.0, 5.44, 14.48], [4.08, 0.93, 15.36], [1.36, 4.51, 15.36], [0.0, 2.72, 16.25], [2.72, 5.44, 16.25], [3.65, 4.08, 17.13], [1.79, 1.36, 17.13], [0.0, 5.44, 18.01], [2.72, 2.72, 18.01], [1.36, 3.65, 18.9], [4.08, 1.79, 18.9], [2.72, 5.44, 19.78], [0.0, 2.72, 19.78], [0.92, 1.36, 20.68], [4.5, 4.07, 20.64], [2.7, 2.74, 21.6], [5.4, 5.43, 21.54], [4.01, 0.9, 22.35], [1.27, 4.55, 22.53], [0.03, 2.64, 23.33], [2.69, 0.02, 23.32], [3.55, 4.12, 24.24], [1.9, 1.45, 24.2], [0.02, 5.38, 25.1], [3.12, 2.52, 25.07], [4.75, 2.02, 25.53], [5.09, 2.35, 44.16], [2.38, 2.35, 44.37], [2.37, 2.35, 41.63], [5.08, 2.35, 41.52], [5.09, 2.35, 38.83], [2.37, 2.35, 38.83], [2.37, 2.35, 36.09], [5.09, 2.35, 36.09], [5.09, 2.35, 33.36], [2.37, 2.35, 33.36], [2.36, 2.37, 30.66], [5.08, 2.33, 30.59], [2.43, 5.1, 28.11], [2.25, 2.41, 27.68], [2.38, 5.07, 44.16], [5.09, 5.06, 44.37], [5.09, 5.07, 41.63], [2.37, 5.07, 41.52], [2.37, 5.07, 38.83], [5.09, 5.07, 38.83], [5.09, 5.07, 36.09], [2.37, 5.07, 36.09], [2.37, 5.07, 33.36], [5.09, 5.07, 33.36], [5.1, 5.05, 30.65], [2.38, 5.08, 30.66], [5.01, 2.29, 27.52], [5.11, 5.0, 27.93]], "relaxed_positions_A": [[0.78, 1.96, 6.83], [2.79, 2.73, 7.21], [0.26, 0.45, 7.5], [4.09, 0.88, 8.31], [1.36, 4.58, 8.21], [0.1, 2.78, 9.15], [2.73, 5.41, 9.17], [3.63, 4.01, 9.99], [1.81, 1.28, 10.13], [5.41, 0.0, 10.95], [2.73, 2.69, 10.95], [1.35, 3.63, 11.8], [4.07, 1.78, 11.87], [2.72, 5.44, 12.71], [0.0, 2.72, 12.71], [0.93, 1.36, 13.6], [4.51, 4.08, 13.6], [2.72, 2.72, 14.48], [0.0, 5.44, 14.48], [4.08, 0.93, 15.36], [1.36, 4.51, 15.36], [0.0, 2.72, 16.25], [2.72, 5.44, 16.25], [3.65, 4.08, 17.13], [1.79, 1.36, 17.13], [0.0, 5.44, 18.01], [2.72, 2.72, 18.01], [1.36, 3.65, 18.9], [4.08, 1.79, 18.9], [2.72, 5.44, 19.78], [0.0, 2.72, 19.78], [0.92, 1.36, 20.68], [4.5, 4.07, 20.65], [2.7, 2.74, 21.58], [5.41, 5.43, 21.53], [4.01, 0.91, 22.34], [1.28, 4.55, 22.53], [0.04, 2.64, 23.3], [2.69, 0.03, 23.32], [3.56, 4.13, 24.24], [1.89, 1.46, 24.2], [0.04, 5.38, 25.09], [3.12, 2.53, 25.04], [4.75, 2.01, 25.52], [5.06, 2.34, 44.19], [2.35, 2.34, 44.4], [2.34, 2.34, 41.66], [5.05, 2.34, 41.55], [5.06, 2.34, 38.86], [2.34, 2.34, 38.86], [2.34, 2.34, 36.13], [5.06, 2.34, 36.13], [5.06, 2.34, 33.39], [2.34, 2.34, 33.39], [2.32, 2.36, 30.64], [5.04, 2.32, 30.63], [2.39, 5.08, 28.14], [2.24, 2.38, 27.76], [2.35, 5.06, 44.19], [5.06, 5.05, 44.4], [5.06, 5.06, 41.66], [2.34, 5.06, 41.55], [2.34, 5.06, 38.86], [5.06, 5.06, 38.86], [5.06, 5.06, 36.13], [2.34, 5.06, 36.13], [2.34, 5.06, 33.39], [5.06, 5.06, 33.39], [5.07, 5.04, 30.66], [2.35, 5.07, 30.69], [4.99, 2.28, 27.5], [5.08, 4.98, 27.94]], "largest_force_eV_per_A": 0.036}, "notes_on_the_results": {"warnings": ["CaGeN₂'s bare levels, and so the dipole, are those of its partly filled plane, and may be far from a real surface's. So may the line-up, where the crystals hardly bond."]}, "run_times": ["structure search with the learned potential PET-MAD and D3 (72 atoms): 137 s on 16 vCPUs (AMD EPYC).", "r²SCAN+rVV10 potentials and edges of a bulk crystal in our DFT code, 2 runs (2 to 8 atoms): 5 s each on 16 vCPUs (AMD EPYC).", "HSE06 band edges of a bulk crystal in our DFT code, 2 runs (2 to 8 atoms): 6 to 9 s each on 16 vCPUs (AMD EPYC, Intel Xeon).", "r²SCAN+rVV10 relaxation of a slab in our DFT code, 3 runs (28 to 72 atoms): 26 to 300 s each on 16 vCPUs (AMD EPYC).", "r²SCAN+rVV10 single point of a slab in our DFT code, 3 runs (28 to 72 atoms): 14 to 73 s each on 16 vCPUs (AMD EPYC, Intel Xeon)."]}